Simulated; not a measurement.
{"material": "P4/nmm LaSF(001) on C2/m Al₂O₃(100)", "family": "junctions of semiconductors and insulators", "design": {"substrate": "Al2O3 C2/m", "film": "LaSF", "fit": 1}, "method": "One abrupt interface between two stoichiometric slabs in vacuum, at 0 K, with the film strained to the substrate. Indices are on the axes of each space group's standard setting. Each crystal was relaxed beforehand in r²SCAN+rVV10 in VASP. The learned potential PET-MAD ranked its faces and endings, and with D3 chose the arrangement, and but for magnetic metals and some other magnets set the film's thinning and inner displacements and each slab's far face, which DFT holds as they are. r²SCAN+rVV10 in our DFT code (PAW, 480 eV, dipole correction) relaxed up to 6 Å on each side of the interface, and the same atoms of each slab alone, for up to three pairs of endings. The values are those of the pair with the highest work of separation less the cost of its two cuts, which is the potential's less what the bare slabs gain in DFT. Band edges are those of the unstrained bulk crystals in HSE06, plus any spin–orbit shift from r²SCAN in VASP, lined up by the atoms' potentials in each slab's middle, and followed to the interface along any field there.", "check_against_measurements": {"summary": "The valence offsets were compared with published measurements on 103 pairs, whatever face was measured, and the conduction offsets on 40, many of them derived from measured gaps. They were 0.91 and 0.93 eV off (root mean square). Half of the valence offsets were within 0.38 eV, but 19 missed by over 1 eV, and the worst by 3.9 eV. Sorted afterwards, those with a face that is said to be made neutral by a partly filled plane, or with a warning of a field, did no better than predicting no change, and those with a gap of over 6 eV were about 1.2 eV off. The work and the dipole are unchecked. About a fifth of the library was added after this comparison: most of its magnets, ordered alloys and semimetals, every crystal of over 24 atoms, and those with Pr, Nd or a noble gas.", "properties": {"valence offset": {"bar": "missed, with a mean error in a change of 0.92 eV, against a bar of 0.35 and 1.76 for predicting no change", "least_change_taken_as_resolved": "0.95 eV"}, "conduction offset": {"bar": "missed, with a mean error in a change of 0.70 eV, against a bar of 0.35 and 1.42 for predicting no change", "least_change_taken_as_resolved": "0.95 eV"}}}, "known_limit": "Our DFT code often warns that a k-mesh, which is shifted off Γ, lacks the crystal's symmetry. For 107 bulk crystals with that warning, the HSE06 gaps were within 0.1 eV of VASP's. Its effect on the slabs is untested.", "warnings": ["Nothing tests how far the two crystals would react in time, or whether this interface could be grown. Other faces, endings or oxygen contents can give very different values."], "substrate": {"formula": "Al2O3", "space_group": "C2/m", "lattice_lengths_A": [11.754, 2.903, 5.61], "face": "(100)", "cells_in_the_ending": 1, "outer_planes_before_relaxing": "AlO₂, Al at 0.9 Å, O₂ at 2.0 Å", "on_the_relaxed_bare_face": "each element's outermost atom lies at a depth of 0.0 Å for O and 0.3 Å for Al", "hse06_gap_eV": 6.64, "r2scan_rvv10_gap_without_spin_orbit_coupling_eV": 5.57, "spin_orbit_coupling_included": false, "bare_ionisation_energy_eV": 7.94, "bare_electron_affinity_eV": 1.3}, "film": {"formula": "LaSF", "space_group": "P4/nmm", "lattice_lengths_A": [4.039, 4.039, 6.932], "face": "(001)", "cells_in_the_ending": 1, "outer_planes_before_relaxing": "S, La at 0.8 Å, F₂ at 2.4 Å", "on_the_relaxed_bare_face": "each element's outermost atom lies at a depth of 0.0 Å for S, 0.9 Å for La and 2.5 Å for F", "note": "The lattice lengths are the unstrained crystal's, and the bare levels the strained film's.", "hse06_gap_eV": 2.35, "r2scan_rvv10_gap_without_spin_orbit_coupling_eV": 1.82, "spin_orbit_coupling_included": true, "bare_ionisation_energy_eV": 7.01, "bare_electron_affinity_eV": 4.66}, "fit": "2 cells of LaSF(001) on 2 of Al₂O₃(100), with [1-10] along [001], in 32.6 Å² and 116 atoms; the film is strained by +1.7% and −1.8% in the plane and +0.2% along its normal", "values": {"valence_offset_eV": 0.6, "conduction_offset_eV": -3.68, "work_of_separation_J_per_m2": 0.35, "shortest_distance_across_A": 2.76, "interface_dipole_eV": -0.32, "alignment": "straddling (type I), with the lower conduction edge in LaSF and the higher valence edge in LaSF"}, "standard_errors": {}, "definitions": {"valence_offset_eV": "The film's valence edge less the substrate's.", "conduction_offset_eV": "The film's conduction edge less the substrate's.", "work_of_separation_J_per_m2": "The energy to part the interface into two relaxed slabs, with the film still strained.", "shortest_distance_across_A": "The shortest distance between an atom of the substrate and one of the film.", "interface_dipole_eV": "How far joining raises the film's levels against the substrate's, from where a common vacuum level puts them."}, "search": ["the learned potential PET-MAD, with D3's dispersion, relaxed 32 placings, and has a work of separation of 0.37 J/m² for this one", "Al₂O₃ ends, before relaxing and in one cell of its face, in AlO₂, Al at 0.9 Å, O₂ at 2.0 Å", "LaSF ends, before relaxing and in one cell of its face, in S, La at 0.8 Å, F₂ at 2.4 Å"], "other_endings": [], "bonding": "shortest distance across 2.76 Å (S–Al, the film's atom first); contacts within 1.17 times their covalent radii and 0.7 Å of both atoms' shortest: none", "structure": {"cell_A": [[0.0, 5.61, 0.0], [-5.806, 0.0, 0.0], [0.0, 0.0, 56.0]], "symbols": "O O Al Al O O Al Al O O O O Al Al O O Al Al O O O O Al Al O O Al Al O O O O Al Al O O Al Al O O O O Al Al O O Al Al O O O O Al Al O O Al Al O O O O Al Al O O Al Al O O O O Al Al O O Al Al O O S La F F La S S La F F La S S La F F La S S La F F La S S La F F La S S La F F La S", "substrate_atoms": 80, "positions_from_the_learned_potential_A": [[-1.45, 1.14, 6.75], [-1.45, 4.31, 6.77], [-2.9, 5.53, 7.0], [-1.45, 2.72, 7.58], [-2.9, 2.7, 8.6], [-2.9, 5.56, 8.82], [-1.45, 5.52, 9.79], [-2.9, 2.8, 10.48], [-1.45, 3.97, 10.57], [-1.45, 1.45, 10.68], [-2.9, 2.64, 12.43], [-0.0, 0.11, 12.56], [-1.45, 1.28, 12.6], [-2.9, 4.16, 13.37], [-1.45, 4.11, 14.35], [-1.45, 1.41, 14.46], [-2.9, 1.36, 15.44], [-1.45, 4.23, 16.21], [-2.9, 5.41, 16.25], [-0.0, 2.88, 16.38], [-1.45, 4.06, 18.13], [-1.45, 1.53, 18.26], [-2.9, 2.71, 18.3], [-1.45, 5.59, 19.07], [-2.9, 5.54, 20.05], [-2.9, 2.83, 20.16], [-1.45, 2.78, 21.14], [-2.9, 0.05, 21.91], [-1.45, 1.23, 21.95], [-1.45, 4.31, 22.08], [-2.91, 5.49, 23.83], [-5.8, 2.97, 23.94], [-1.45, 4.14, 24.01], [-2.92, 1.42, 24.72], [-1.45, 1.38, 25.66], [-1.45, 4.24, 25.88], [-0.01, 4.22, 26.9], [-1.45, 1.41, 27.44], [-0.02, 2.64, 27.73], [-0.02, 0.18, 27.75], [-4.35, 1.14, 6.75], [-4.35, 4.31, 6.77], [-5.81, 5.53, 7.0], [-4.35, 2.72, 7.58], [-5.81, 2.7, 8.6], [-5.8, 5.56, 8.82], [-4.35, 5.52, 9.79], [-5.8, 2.8, 10.48], [-4.35, 3.97, 10.57], [-4.35, 1.45, 10.68], [-5.81, 2.64, 12.43], [-2.9, 0.11, 12.56], [-4.35, 1.28, 12.6], [0.0, 4.16, 13.37], [-4.35, 4.11, 14.35], [-4.35, 1.41, 14.46], [0.0, 1.36, 15.44], [-4.35, 4.23, 16.21], [0.0, 5.41, 16.25], [-2.9, 2.88, 16.38], [-4.35, 4.06, 18.13], [-4.35, 1.53, 18.26], [0.0, 2.71, 18.3], [-4.35, 5.59, 19.07], [0.0, 5.54, 20.05], [0.0, 2.83, 20.16], [-4.35, 2.78, 21.14], [0.0, 0.05, 21.91], [-4.35, 1.23, 21.95], [-4.35, 4.31, 22.08], [-5.8, 5.49, 23.83], [-2.91, 2.97, 23.93], [-4.35, 4.14, 24.02], [-5.78, 1.41, 24.73], [-4.35, 1.38, 25.73], [-4.35, 4.24, 25.91], [-2.89, 4.22, 26.9], [-4.35, 1.41, 27.62], [-2.88, 2.64, 27.73], [-2.88, 0.18, 27.75], [-1.46, 1.4, 49.25], [-1.46, 4.2, 48.35], [-2.9, 2.8, 46.74], [-0.0, 2.8, 46.74], [-1.46, 1.4, 45.13], [-1.45, 4.2, 44.3], [-1.45, 1.4, 42.2], [-1.45, 4.2, 41.37], [-2.91, 2.8, 39.78], [-0.0, 2.8, 39.78], [-1.46, 1.4, 38.19], [-1.45, 4.2, 37.36], [-1.45, 1.4, 35.26], [-1.45, 4.2, 34.41], [-2.93, 2.79, 32.84], [-5.79, 2.79, 32.84], [-1.45, 1.4, 31.28], [-1.45, 4.2, 30.45], [-4.36, 4.2, 49.25], [-4.36, 1.39, 48.35], [-0.0, 5.6, 46.74], [-2.91, 5.6, 46.74], [-4.36, 4.2, 45.13], [-4.36, 1.4, 44.3], [-4.36, 4.2, 42.2], [-4.36, 1.4, 41.37], [-0.0, 5.61, 39.78], [-2.91, 5.6, 39.78], [-4.36, 4.2, 38.19], [-4.36, 1.4, 37.36], [-4.36, 4.2, 35.26], [-4.36, 1.4, 34.44], [-5.78, 0.01, 32.83], [-2.93, 0.01, 32.83], [-4.36, 4.21, 31.18], [-4.36, 1.41, 30.33]], "relaxed_positions_A": [[-1.45, 1.14, 6.75], [-1.45, 4.31, 6.77], [-2.9, 5.53, 7.0], [-1.45, 2.72, 7.58], [-2.9, 2.7, 8.6], [-2.9, 5.56, 8.82], [-1.45, 5.52, 9.79], [-2.9, 2.8, 10.48], [-1.45, 3.97, 10.57], [-1.45, 1.45, 10.68], [-2.9, 2.64, 12.43], [0.0, 0.11, 12.56], [-1.45, 1.28, 12.6], [-2.9, 4.16, 13.37], [-1.45, 4.11, 14.35], [-1.45, 1.41, 14.46], [-2.9, 1.36, 15.44], [-1.45, 4.23, 16.21], [-2.9, 5.41, 16.25], [0.0, 2.88, 16.38], [-1.45, 4.06, 18.13], [-1.45, 1.53, 18.26], [-2.9, 2.71, 18.3], [-1.45, 5.59, 19.07], [-2.9, 5.54, 20.05], [-2.9, 2.83, 20.16], [-1.45, 2.78, 21.14], [-2.9, 0.05, 21.91], [-1.45, 1.23, 21.95], [-1.45, 4.31, 22.08], [-2.91, 5.48, 23.83], [-5.8, 2.97, 23.94], [-1.45, 4.14, 24.01], [-2.92, 1.41, 24.73], [-1.45, 1.38, 25.66], [-1.45, 4.24, 25.88], [-0.01, 4.22, 26.9], [-1.45, 1.4, 27.45], [-0.02, 2.64, 27.72], [-0.02, 0.18, 27.75], [-4.35, 1.14, 6.75], [-4.35, 4.31, 6.77], [-5.81, 5.53, 7.0], [-4.35, 2.72, 7.58], [-5.81, 2.7, 8.6], [-5.8, 5.56, 8.82], [-4.35, 5.52, 9.79], [-5.8, 2.8, 10.48], [-4.35, 3.97, 10.57], [-4.35, 1.45, 10.68], [-5.81, 2.64, 12.43], [-2.9, 0.11, 12.56], [-4.35, 1.28, 12.6], [0.0, 4.16, 13.37], [-4.35, 4.11, 14.35], [-4.35, 1.41, 14.46], [0.0, 1.36, 15.44], [-4.35, 4.23, 16.21], [0.0, 5.41, 16.25], [-2.9, 2.88, 16.38], [-4.35, 4.06, 18.13], [-4.35, 1.53, 18.26], [0.0, 2.71, 18.3], [-4.35, 5.59, 19.07], [0.0, 5.54, 20.05], [0.0, 2.83, 20.16], [-4.35, 2.78, 21.14], [0.0, 0.05, 21.91], [-4.35, 1.23, 21.95], [-4.35, 4.31, 22.08], [-5.8, 5.48, 23.83], [-2.91, 2.97, 23.94], [-4.35, 4.14, 24.02], [-5.79, 1.41, 24.73], [-4.35, 1.38, 25.73], [-4.35, 4.24, 25.9], [-2.89, 4.22, 26.9], [-4.35, 1.4, 27.61], [-2.88, 2.64, 27.72], [-2.88, 0.18, 27.75], [-1.46, 1.4, 49.29], [-1.46, 4.2, 48.39], [-2.9, 2.8, 46.77], [-0.0, 2.8, 46.77], [-1.46, 1.4, 45.17], [-1.45, 4.2, 44.34], [-1.45, 1.4, 42.24], [-1.45, 4.2, 41.41], [-2.91, 2.8, 39.82], [-0.0, 2.8, 39.82], [-1.46, 1.4, 38.22], [-1.45, 4.2, 37.39], [-1.45, 1.4, 35.29], [-1.45, 4.2, 34.45], [-2.93, 2.79, 32.88], [-5.78, 2.79, 32.88], [-1.45, 1.4, 31.34], [-1.45, 4.2, 30.49], [-4.36, 4.2, 49.29], [-4.36, 1.39, 48.39], [-0.0, 5.6, 46.77], [-2.91, 5.6, 46.77], [-4.36, 4.2, 45.17], [-4.36, 1.4, 44.34], [-4.36, 4.2, 42.24], [-4.36, 1.4, 41.41], [-0.0, 5.61, 39.82], [-2.91, 5.6, 39.82], [-4.36, 4.2, 38.22], [-4.36, 1.4, 37.39], [-4.36, 4.2, 35.29], [-4.36, 1.4, 34.48], [-5.78, 0.01, 32.88], [-2.93, 0.01, 32.88], [-4.36, 4.21, 31.24], [-4.36, 1.41, 30.37]], "largest_force_eV_per_A": 0.057}, "run_times": ["structure search with the learned potential PET-MAD and D3 (116 atoms): 425 s on 16 vCPUs (AMD EPYC).", "r²SCAN+rVV10 potentials and edges of a bulk crystal in our DFT code, 2 runs (6 to 10 atoms): 5 to 9 s each on 16 vCPUs (Intel Xeon).", "HSE06 band edges of a bulk crystal in our DFT code, 2 runs (6 to 10 atoms): 19 to 27 s each on 16 vCPUs (Intel Xeon).", "r²SCAN+rVV10 relaxation of a slab in our DFT code, 3 runs (36 to 116 atoms): 45 to 201 s each on 16 vCPUs (AMD EPYC, Intel Xeon).", "r²SCAN+rVV10 single point of a slab in our DFT code, 3 runs (36 to 116 atoms): 20 to 101 s each on 16 vCPUs (AMD EPYC, Intel Xeon)."]}